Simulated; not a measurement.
{"material": "Fdd2 TiP₂S₆(110) on Cmc2₁ Ag₂GeS₃(100)", "family": "junctions of semiconductors and insulators", "design": {"substrate": "Ag2GeS3", "film": "TiP2S6", "fit": 1}, "method": "One abrupt interface between two stoichiometric slabs in vacuum, at 0 K, with the film strained to the substrate. Indices are on the axes of each space group's standard setting. Each crystal was relaxed beforehand in r²SCAN+rVV10 in VASP. The learned potential PET-MAD ranked its faces and endings, and with D3 chose the arrangement, and but for magnetic metals and some other magnets set the film's thinning and inner displacements and each slab's far face, which DFT holds as they are. r²SCAN+rVV10 in our DFT code (PAW, 480 eV, dipole correction) relaxed up to 6 Å on each side of the interface, and the same atoms of each slab alone, for up to three pairs of endings. The values are those of the pair with the highest work of separation less the cost of its two cuts, which is the potential's less what the bare slabs gain in DFT. Band edges are those of the unstrained bulk crystals in HSE06, plus any spin–orbit shift from r²SCAN in VASP, lined up by the atoms' potentials in each slab's middle, and followed to the interface along any field there.", "check_against_measurements": {"summary": "The valence offsets were compared with published measurements on 103 pairs, whatever face was measured, and the conduction offsets on 40, many of them derived from measured gaps. They were 0.91 and 0.93 eV off (root mean square). Half of the valence offsets were within 0.38 eV, but 19 missed by over 1 eV, and the worst by 3.9 eV. Sorted afterwards, those with a face that is said to be made neutral by a partly filled plane, or with a warning of a field, did no better than predicting no change, and those with a gap of over 6 eV were about 1.2 eV off. The work and the dipole are unchecked. About a fifth of the library was added after this comparison: most of its magnets, ordered alloys and semimetals, every crystal of over 24 atoms, and those with Pr, Nd or a noble gas.", "properties": {"valence offset": {"bar": "missed, with a mean error in a change of 0.92 eV, against a bar of 0.35 and 1.76 for predicting no change", "least_change_taken_as_resolved": "0.95 eV"}, "conduction offset": {"bar": "missed, with a mean error in a change of 0.70 eV, against a bar of 0.35 and 1.42 for predicting no change", "least_change_taken_as_resolved": "0.95 eV"}}}, "known_limit": "Our DFT code often warns that a k-mesh, which is shifted off Γ, lacks the crystal's symmetry. For 107 bulk crystals with that warning, the HSE06 gaps were within 0.1 eV of VASP's. Its effect on the slabs is untested.", "warnings": ["Nothing tests how far the two crystals would react in time, or whether this interface could be grown. Other faces, endings or oxygen contents can give very different values."], "caution": "Some of these results are doubtful; see the notes after them.", "substrate": {"formula": "Ag2GeS3", "space_group": "Cmc2_1", "lattice_lengths_A": [11.71, 6.995, 6.43], "face": "(100)", "cells_in_the_ending": 1, "outer_planes_before_relaxing": "Ag₂S₂, Ge₂S₂ at 1.8 Å", "on_the_relaxed_bare_face": "each element's outermost atom lies at a depth of 0.0 Å for S, 0.7 Å for Ag and 1.9 Å for Ge", "hse06_gap_eV": 1.62, "r2scan_rvv10_gap_without_spin_orbit_coupling_eV": 0.92, "spin_orbit_coupling_included": true, "bare_ionisation_energy_eV": 6.19, "bare_electron_affinity_eV": 4.57}, "film": {"formula": "TiP2S6", "space_group": "Fdd2", "lattice_lengths_A": [7.633, 11.07, 21.064], "face": "(110)", "cells_in_the_ending": 1, "outer_planes_before_relaxing": "S₂, S₄ at 0.4 Å, P at 0.8 Å, P at 1.6 Å (the cut goes through a plane of PS₆, and leaves it partly filled, with S₂)", "on_the_relaxed_bare_face": "each element's outermost atom lies at a depth of 0.0 Å for S, 0.9 Å for P and 1.5 Å for Ti", "note": "The lattice lengths are the unstrained crystal's, and the bare levels the strained film's.", "hse06_gap_eV": 2.33, "r2scan_rvv10_gap_without_spin_orbit_coupling_eV": 1.57, "spin_orbit_coupling_included": false, "bare_ionisation_energy_eV": 7.03, "bare_electron_affinity_eV": 4.7}, "fit": "1 cell of TiP₂S₆(110) on 3 of Ag₂GeS₃(100), with [1-10] along [001], in 134.9 Å² and 252 atoms; the film is strained by −0.4% and −4.4% in the plane and +0.8% along its normal", "values": {"valence_offset_eV": -0.99, "conduction_offset_eV": -0.28, "work_of_separation_J_per_m2": 0.18, "shortest_distance_across_A": 2.77, "interface_dipole_eV": -0.15, "alignment": "staggered (type II), with the lower conduction edge in TiP₂S₆ and the higher valence edge in Ag₂GeS₃"}, "standard_errors": {}, "definitions": {"valence_offset_eV": "The film's valence edge less the substrate's.", "conduction_offset_eV": "The film's conduction edge less the substrate's.", "work_of_separation_J_per_m2": "The energy to part the interface into two relaxed slabs, with the film still strained.", "shortest_distance_across_A": "The shortest distance between an atom of the substrate and one of the film.", "interface_dipole_eV": "How far joining raises the film's levels against the substrate's, from where a common vacuum level puts them."}, "search": ["the learned potential PET-MAD, with D3's dispersion, relaxed 32 placings, and has a work of separation of 0.20 J/m² for this one", "Ag₂GeS₃ ends, before relaxing and in one cell of its face, in Ag₂S₂, Ge₂S₂ at 1.8 Å", "TiP₂S₆ ends, before relaxing and in one cell of its face, in S₂, S₄ at 0.4 Å, P at 0.8 Å, P at 1.6 Å (the cut goes through a plane of PS₆, and leaves it partly filled, with S₂)"], "other_endings": [], "bonding": "shortest distance across 2.77 Å (S–Ag, the film's atom first); contacts within 1.17 times their covalent radii and 0.7 Å of both atoms' shortest: S–Ag 2.2 per nm² at 2.77–2.87 Å", "structure": {"cell_A": [[6.43, 0.0, 0.0], [0.0, 20.985, 0.0], [0.0, 0.0, 57.6]], "symbols": "S S Ag Ag Ge Ge S S Ag Ag S S S S Ag Ag Ge Ge S S Ag Ag S S S S Ag Ag Ge Ge S S Ag Ag S S S S Ag Ag Ge Ge S S Ag Ag S S S S Ag Ag Ge Ge S S Ag Ag S S S S Ag Ag Ge Ge S S Ag Ag S S S S Ag Ag Ge Ge S S Ag Ag S S S S Ag Ag Ge Ge S S Ag Ag S S S S Ag Ag Ge Ge S S Ag Ag S S S S Ag Ag Ge Ge S S Ag Ag S S S S Ag Ag Ge Ge S S Ag Ag S S S S Ag Ag Ge Ge S S Ag Ag S S S S S S S S P P Ti Ti P P S S S S S S S S S S S S P P Ti Ti P P S S S S S S S S S S S S P P Ti Ti P P S S S S S S S S S S S S P P Ti Ti P P S S S S S S S S S S S S P P Ti Ti P P S S S S S S S S S S S S P P Ti Ti P P S S S S S S", "substrate_atoms": 144, "positions_from_the_learned_potential_A": [[0.73, 2.04, 7.21], [3.94, 4.96, 7.21], [3.02, 2.77, 7.86], [6.22, 4.23, 7.86], [3.42, 5.89, 9.09], [0.21, 1.11, 9.09], [1.1, 6.01, 9.16], [4.32, 0.99, 9.17], [0.01, 4.48, 10.94], [3.22, 2.52, 10.94], [3.96, 4.89, 10.96], [0.74, 2.11, 10.96], [0.72, 5.64, 13.13], [3.93, 1.36, 13.13], [3.21, 5.96, 13.17], [6.42, 1.04, 13.17], [3.4, 2.38, 14.98], [0.18, 4.62, 14.98], [1.06, 2.51, 14.98], [4.28, 4.49, 14.98], [6.42, 1.04, 16.78], [3.21, 5.96, 16.78], [3.93, 1.36, 16.82], [0.72, 5.64, 16.82], [0.72, 2.14, 18.98], [3.93, 4.86, 18.98], [3.21, 2.46, 19.03], [6.42, 4.53, 19.03], [3.4, 5.87, 20.83], [0.18, 1.12, 20.83], [1.06, 6.01, 20.83], [4.28, 0.99, 20.83], [6.42, 4.53, 22.63], [3.21, 2.46, 22.63], [3.93, 4.86, 22.68], [0.72, 2.14, 22.68], [0.74, 5.59, 24.9], [3.99, 1.4, 24.8], [3.24, 5.97, 24.93], [0.02, 0.99, 24.88], [3.44, 2.32, 26.7], [0.2, 4.55, 26.74], [1.11, 2.45, 26.65], [4.3, 4.44, 26.74], [6.38, 0.83, 28.23], [2.91, 6.28, 28.07], [3.97, 1.29, 28.53], [0.7, 5.4, 28.67], [0.73, 9.04, 7.21], [3.94, 11.95, 7.21], [3.02, 9.76, 7.86], [6.22, 11.22, 7.86], [3.42, 12.88, 9.09], [0.21, 8.1, 9.09], [1.1, 13.0, 9.16], [4.32, 7.98, 9.17], [0.01, 11.47, 10.94], [3.22, 9.52, 10.94], [3.96, 11.89, 10.96], [0.74, 9.1, 10.96], [0.72, 12.63, 13.13], [3.93, 8.35, 13.13], [3.21, 12.95, 13.17], [6.42, 8.03, 13.17], [3.4, 9.37, 14.98], [0.18, 11.61, 14.98], [1.06, 9.5, 14.98], [4.28, 11.48, 14.98], [6.42, 8.03, 16.78], [3.21, 12.95, 16.78], [3.93, 8.35, 16.82], [0.72, 12.63, 16.82], [0.72, 9.13, 18.98], [3.93, 11.85, 18.98], [3.21, 9.46, 19.03], [6.42, 11.53, 19.03], [3.4, 12.87, 20.83], [0.18, 8.12, 20.83], [1.06, 13.0, 20.83], [4.28, 7.98, 20.83], [6.42, 11.53, 22.63], [3.21, 9.46, 22.63], [3.93, 11.85, 22.68], [0.72, 9.13, 22.68], [0.77, 12.53, 24.89], [3.97, 8.37, 24.86], [3.26, 12.93, 24.94], [0.04, 8.0, 24.9], [3.46, 9.37, 26.74], [0.22, 11.62, 26.79], [1.13, 9.5, 26.73], [4.32, 11.48, 26.77], [6.35, 7.65, 27.99], [2.94, 13.37, 28.07], [4.04, 8.38, 28.59], [0.71, 12.57, 28.67], [0.73, 16.03, 7.21], [3.94, 18.95, 7.21], [3.02, 16.76, 7.86], [6.22, 18.22, 7.86], [3.42, 19.88, 9.09], [0.21, 15.1, 9.09], [1.1, 20.0, 9.16], [4.32, 14.98, 9.17], [0.01, 18.47, 10.94], [3.22, 16.51, 10.94], [3.96, 18.88, 10.96], [0.74, 16.1, 10.96], [0.72, 19.63, 13.13], [3.93, 15.35, 13.13], [3.21, 19.95, 13.17], [6.42, 15.03, 13.17], [3.4, 16.37, 14.98], [0.18, 18.61, 14.98], [1.06, 16.5, 14.98], [4.28, 18.48, 14.98], [6.42, 15.03, 16.78], [3.21, 19.95, 16.78], [3.93, 15.35, 16.82], [0.72, 19.63, 16.82], [0.72, 16.13, 18.98], [3.93, 18.85, 18.98], [3.21, 16.45, 19.03], [6.42, 18.52, 19.03], [3.4, 19.86, 20.83], [0.18, 15.11, 20.83], [1.06, 20.0, 20.83], [4.28, 14.98, 20.83], [6.42, 18.52, 22.63], [3.21, 16.45, 22.63], [3.93, 18.85, 22.68], [0.72, 16.13, 22.68], [0.79, 19.63, 24.75], [4.01, 15.3, 24.78], [3.25, 20.03, 24.87], [0.05, 14.9, 24.85], [3.51, 16.34, 26.63], [0.26, 18.57, 26.57], [1.18, 16.48, 26.51], [4.36, 18.45, 26.53], [0.14, 15.03, 28.32], [3.13, 19.94, 28.19], [4.09, 15.48, 28.52], [0.69, 19.47, 28.47], [0.66, 5.24, 50.39], [0.42, 8.6, 50.23], [3.97, 6.73, 50.23], [3.99, 10.7, 49.82], [0.49, 12.2, 49.74], [3.66, 14.17, 49.75], [5.86, 6.63, 49.86], [3.68, 12.36, 48.74], [6.11, 10.08, 48.78], [3.52, 14.88, 47.55], [1.58, 12.24, 48.07], [6.06, 6.94, 47.64], [5.48, 16.04, 46.9], [1.42, 13.94, 46.93], [4.61, 12.72, 46.97], [1.33, 10.55, 47.05], [1.59, 6.91, 47.02], [4.96, 19.37, 46.98], [5.07, 8.67, 47.17], [2.4, 16.99, 47.21], [2.15, 0.3, 46.86], [5.15, 1.68, 46.72], [2.02, 3.66, 46.73], [5.16, 5.43, 46.63], [4.21, 17.58, 46.49], [1.85, 1.93, 45.7], [4.02, 0.03, 45.35], [0.79, 5.33, 45.42], [6.21, 1.92, 45.03], [4.1, 17.62, 44.27], [2.85, 5.52, 44.04], [6.04, 3.66, 44.03], [2.91, 1.7, 43.99], [5.93, 0.28, 43.88], [6.05, 17.44, 43.79], [2.79, 8.88, 43.8], [3.19, 19.36, 43.77], [6.37, 6.95, 43.78], [0.05, 10.78, 43.68], [3.08, 12.19, 43.57], [6.38, 14.15, 43.53], [3.14, 16.01, 43.53], [1.89, 7.13, 43.3], [6.21, 12.4, 42.52], [1.95, 10.49, 42.2], [5.17, 15.78, 42.2], [4.13, 12.4, 41.87], [2.03, 7.13, 41.1], [0.78, 16.01, 40.87], [3.96, 14.15, 40.86], [0.84, 12.19, 40.82], [3.86, 10.78, 40.72], [3.98, 6.95, 40.62], [0.72, 19.37, 40.63], [1.12, 8.87, 40.6], [4.3, 17.44, 40.61], [4.41, 0.29, 40.51], [1.0, 1.7, 40.4], [4.31, 3.66, 40.36], [1.07, 5.52, 40.37], [6.25, 17.62, 40.13], [4.13, 1.91, 39.35], [6.31, 20.98, 39.03], [3.1, 5.29, 39.03], [2.06, 1.91, 38.71], [6.39, 17.62, 37.93], [5.13, 5.52, 37.7], [1.89, 3.66, 37.69], [5.2, 1.7, 37.65], [1.79, 0.28, 37.55], [1.9, 17.44, 37.45], [5.08, 8.88, 37.46], [5.48, 19.36, 37.43], [2.23, 6.95, 37.44], [2.34, 10.78, 37.34], [5.36, 12.19, 37.24], [2.23, 14.15, 37.2], [5.43, 16.01, 37.2], [4.18, 7.13, 36.96], [2.06, 12.41, 36.19], [4.25, 10.53, 35.89], [1.02, 15.8, 35.84], [6.42, 12.41, 35.53], [4.16, 7.17, 34.73], [2.97, 16.03, 34.43], [6.22, 14.14, 34.52], [3.13, 12.2, 34.5], [6.14, 10.78, 34.38], [6.04, 6.74, 34.07], [2.77, 19.36, 34.12], [3.34, 8.93, 34.25], [0.02, 17.38, 34.38], [1.34, 1.09, 33.74], [4.65, 2.6, 34.36], [0.83, 4.24, 32.5], [2.97, 5.67, 34.1], [1.91, 17.58, 33.67], [0.64, 2.23, 32.23], [2.11, 20.5, 32.07], [4.99, 4.68, 33.36], [4.84, 2.12, 32.36], [1.62, 17.64, 31.43], [4.15, 3.73, 31.34], [1.36, 1.4, 30.55], [4.42, 0.28, 31.75], [3.28, 18.66, 30.81], [0.23, 19.16, 31.61], [1.1, 15.89, 30.77]], "relaxed_positions_A": [[0.73, 2.04, 7.21], [3.94, 4.96, 7.21], [3.02, 2.77, 7.86], [6.22, 4.23, 7.86], [3.42, 5.89, 9.09], [0.21, 1.11, 9.09], [1.1, 6.01, 9.16], [4.32, 0.99, 9.17], [0.01, 4.48, 10.94], [3.22, 2.52, 10.94], [3.96, 4.89, 10.96], [0.74, 2.11, 10.96], [0.72, 5.64, 13.13], [3.93, 1.36, 13.13], [3.21, 5.96, 13.17], [6.42, 1.04, 13.17], [3.4, 2.38, 14.98], [0.18, 4.62, 14.98], [1.06, 2.51, 14.98], [4.28, 4.49, 14.98], [6.42, 1.04, 16.78], [3.21, 5.96, 16.78], [3.93, 1.36, 16.82], [0.72, 5.64, 16.82], [0.72, 2.14, 18.98], [3.93, 4.86, 18.98], [3.21, 2.46, 19.03], [6.42, 4.53, 19.03], [3.4, 5.87, 20.83], [0.18, 1.12, 20.83], [1.06, 6.01, 20.83], [4.28, 0.99, 20.83], [6.42, 4.53, 22.63], [3.21, 2.46, 22.63], [3.93, 4.86, 22.68], [0.72, 2.14, 22.68], [0.74, 5.6, 24.9], [3.98, 1.39, 24.81], [3.25, 5.96, 24.92], [0.01, 1.01, 24.87], [3.45, 2.33, 26.7], [0.2, 4.55, 26.74], [1.11, 2.46, 26.65], [4.29, 4.45, 26.75], [6.35, 0.82, 28.17], [2.9, 6.28, 28.02], [3.96, 1.31, 28.54], [0.69, 5.41, 28.68], [0.73, 9.04, 7.21], [3.94, 11.95, 7.21], [3.02, 9.76, 7.86], [6.22, 11.22, 7.86], [3.42, 12.88, 9.09], [0.21, 8.1, 9.09], [1.1, 13.0, 9.16], [4.32, 7.98, 9.17], [0.01, 11.47, 10.94], [3.22, 9.52, 10.94], [3.96, 11.89, 10.96], [0.74, 9.1, 10.96], [0.72, 12.63, 13.13], [3.93, 8.35, 13.13], [3.21, 12.95, 13.17], [6.42, 8.03, 13.17], [3.4, 9.37, 14.98], [0.18, 11.61, 14.98], [1.06, 9.5, 14.98], [4.28, 11.48, 14.98], [6.42, 8.03, 16.78], [3.21, 12.95, 16.78], [3.93, 8.35, 16.82], [0.72, 12.63, 16.82], [0.72, 9.13, 18.98], [3.93, 11.85, 18.98], [3.21, 9.46, 19.03], [6.42, 11.53, 19.03], [3.4, 12.87, 20.83], [0.18, 8.12, 20.83], [1.06, 13.0, 20.83], [4.28, 7.98, 20.83], [6.42, 11.53, 22.63], [3.21, 9.46, 22.63], [3.93, 11.85, 22.68], [0.72, 9.13, 22.68], [0.77, 12.53, 24.89], [3.96, 8.37, 24.87], [3.26, 12.91, 24.94], [0.04, 8.02, 24.9], [3.46, 9.38, 26.75], [0.21, 11.61, 26.79], [1.12, 9.5, 26.74], [4.3, 11.49, 26.8], [6.32, 7.65, 27.96], [2.9, 13.39, 28.04], [4.02, 8.38, 28.6], [0.69, 12.56, 28.68], [0.73, 16.03, 7.21], [3.94, 18.95, 7.21], [3.02, 16.76, 7.86], [6.22, 18.22, 7.86], [3.42, 19.88, 9.09], [0.21, 15.1, 9.09], [1.1, 20.0, 9.16], [4.32, 14.98, 9.17], [0.01, 18.47, 10.94], [3.22, 16.51, 10.94], [3.96, 18.88, 10.96], [0.74, 16.1, 10.96], [0.72, 19.63, 13.13], [3.93, 15.35, 13.13], [3.21, 19.95, 13.17], [6.42, 15.03, 13.17], [3.4, 16.37, 14.98], [0.18, 18.61, 14.98], [1.06, 16.5, 14.98], [4.28, 18.48, 14.98], [6.42, 15.03, 16.78], [3.21, 19.95, 16.78], [3.93, 15.35, 16.82], [0.72, 19.63, 16.82], [0.72, 16.13, 18.98], [3.93, 18.85, 18.98], [3.21, 16.45, 19.03], [6.42, 18.52, 19.03], [3.4, 19.86, 20.83], [0.18, 15.11, 20.83], [1.06, 20.0, 20.83], [4.28, 14.98, 20.83], [6.42, 18.52, 22.63], [3.21, 16.45, 22.63], [3.93, 18.85, 22.68], [0.72, 16.13, 22.68], [0.78, 19.63, 24.75], [4.0, 15.3, 24.79], [3.25, 20.01, 24.86], [0.04, 14.9, 24.84], [3.52, 16.35, 26.64], [0.25, 18.57, 26.57], [1.17, 16.48, 26.52], [4.34, 18.46, 26.54], [0.14, 15.02, 28.3], [3.13, 19.94, 28.23], [4.08, 15.47, 28.53], [0.68, 19.46, 28.46], [0.64, 5.25, 50.41], [0.4, 8.61, 50.25], [3.95, 6.74, 50.25], [3.97, 10.71, 49.84], [0.47, 12.21, 49.76], [3.64, 14.18, 49.77], [5.85, 6.64, 49.88], [3.66, 12.37, 48.76], [6.09, 10.09, 48.8], [3.5, 14.89, 47.57], [1.56, 12.25, 48.09], [6.04, 6.95, 47.66], [5.46, 16.05, 46.92], [1.4, 13.95, 46.95], [4.59, 12.73, 46.99], [1.31, 10.56, 47.06], [1.57, 6.92, 47.04], [4.94, 19.38, 47.0], [5.05, 8.68, 47.19], [2.38, 17.0, 47.23], [2.13, 0.31, 46.88], [5.13, 1.69, 46.74], [2.0, 3.67, 46.75], [5.14, 5.44, 46.65], [4.19, 17.59, 46.51], [1.83, 1.94, 45.72], [4.0, 0.04, 45.37], [0.77, 5.34, 45.44], [6.19, 1.93, 45.05], [4.08, 17.63, 44.29], [2.83, 5.53, 44.06], [6.02, 3.67, 44.05], [2.89, 1.71, 44.01], [5.91, 0.3, 43.9], [6.03, 17.45, 43.81], [2.77, 8.89, 43.82], [3.17, 19.37, 43.78], [6.35, 6.96, 43.8], [0.03, 10.79, 43.69], [3.06, 12.2, 43.59], [6.36, 14.16, 43.55], [3.12, 16.02, 43.55], [1.87, 7.14, 43.32], [6.19, 12.41, 42.54], [1.93, 10.5, 42.21], [5.15, 15.79, 42.22], [4.11, 12.41, 41.89], [2.01, 7.14, 41.12], [0.76, 16.02, 40.89], [3.94, 14.16, 40.88], [0.82, 12.2, 40.84], [3.84, 10.79, 40.73], [3.96, 6.96, 40.64], [0.7, 19.38, 40.65], [1.1, 8.88, 40.62], [4.28, 17.45, 40.63], [4.39, 0.3, 40.53], [0.98, 1.71, 40.42], [4.29, 3.67, 40.38], [1.05, 5.53, 40.38], [6.23, 17.63, 40.15], [4.11, 1.92, 39.37], [6.29, 21.0, 39.05], [3.08, 5.3, 39.05], [2.04, 1.92, 38.72], [6.37, 17.63, 37.95], [5.11, 5.53, 37.72], [1.87, 3.67, 37.71], [5.18, 1.71, 37.67], [1.77, 0.3, 37.57], [1.88, 17.45, 37.47], [5.06, 8.89, 37.48], [5.46, 19.37, 37.45], [2.21, 6.96, 37.46], [2.32, 10.79, 37.36], [5.34, 12.2, 37.25], [2.21, 14.16, 37.21], [5.41, 16.02, 37.22], [4.16, 7.14, 36.98], [2.04, 12.42, 36.21], [4.23, 10.55, 35.9], [1.01, 15.82, 35.86], [6.4, 12.43, 35.54], [4.18, 7.17, 34.76], [2.98, 16.05, 34.46], [6.2, 14.16, 34.54], [3.1, 12.19, 34.51], [6.11, 10.8, 34.39], [6.04, 6.71, 34.09], [2.74, 19.39, 34.12], [3.35, 8.92, 34.27], [0.02, 17.37, 34.35], [1.35, 1.1, 33.75], [4.68, 2.59, 34.36], [0.81, 4.26, 32.48], [2.99, 5.63, 34.17], [1.93, 17.58, 33.65], [0.64, 2.25, 32.23], [2.12, 20.54, 32.04], [4.98, 4.66, 33.35], [4.86, 2.1, 32.35], [1.66, 17.61, 31.41], [4.11, 3.72, 31.35], [1.37, 1.42, 30.54], [4.45, 0.25, 31.74], [3.31, 18.66, 30.79], [0.28, 19.16, 31.61], [1.11, 15.88, 30.75]], "largest_force_eV_per_A": 0.045}, "notes_on_the_results": {"warnings": ["Alone, the slab of TiP₂S₆ has states deep in its gap, as a face that isn't fully reconstructed does. Its bare levels, the dipole and the work may therefore be far from a real surface's, and so may the line-up where the crystals hardly bond.", "The joined cell has rearranged, moving an atom of S in TiP₂S₆ by 1.8 Å, and another search could end elsewhere.", "Alone, the slab of TiP₂S₆ has rearranged, moving an atom of S by 1.9 Å, much as in the joined cell. Its bare levels are that slab's, and the work is measured against it."]}, "run_times": ["structure search with the learned potential PET-MAD and D3 (252 atoms): 591 s on 16 vCPUs (Intel Xeon).", "r²SCAN+rVV10 potentials and edges of a bulk crystal in our DFT code, 2 runs (12 to 18 atoms): 7 to 48 s each on 16 vCPUs (AMD EPYC, Intel Xeon).", "HSE06 band edges of a bulk crystal in our DFT code, 2 runs (12 to 18 atoms): 14 to 22 s each on 16 vCPUs (AMD EPYC).", "r²SCAN+rVV10 relaxation of a slab in our DFT code (252 atoms): 413 s on 60 vCPUs (AMD EPYC).", "r²SCAN+rVV10 single point of a slab in our DFT code (252 atoms): 243 s on 60 vCPUs (AMD EPYC).", "r²SCAN+rVV10 relaxation of a slab in our DFT code, 2 runs (108 to 144 atoms): 214 to 324 s each on 16 vCPUs (AMD EPYC, Intel Xeon).", "r²SCAN+rVV10 single point of a slab in our DFT code, 2 runs (108 to 144 atoms): 73 to 157 s each on 16 vCPUs (AMD EPYC)."]}